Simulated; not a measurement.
{"series": "Reactions with SiH4 in the gas: addition, by its Si–H, at a precursor's (CH3)3CN", "what_changes": "the precursor, which may be a fragment of one or the product of its earlier exchanges, and may never have been made", "about": "These values are gathered from the members' own records, and the series may have further members that aren't given here. A pair of members is compared in the methods that have both. The methods disagree on it if two put it in opposite orders, each by more than any stated margin, and it's otherwise too close to tell if one is within that margin. Signs are counted likewise. A percentage is null where the mean size is within the margin. Agreement between methods doesn't show that they're right.", "quantities": [{"quantity": "the reaction's enthalpy at 298 K, in kJ/mol", "methods_and_checks": ["Single points in def2-TZVPD in PySCF, on ωB97X-D3(BJ) structures (or in a few cases ωB97X-V's) that the learned potential OrbMol-v2 proposed, with harmonic thermal terms. Each is one reaction of free molecules in the gas, which was listed by rule, and the pair may react faster in another way. Against measurements on small molecules, ωB97M-V missed three of our five marks. Its reaction enthalpies are off by 7 kJ/mol on average (8%) in 27 cases with no transition metal, which passed, and by 20 (24%) in 14 with one, which missed. Its 16 rates of abstraction are off threefold on average, which passed. Its 12 other rates are off twentyfold, and their changes between like cases by 106%, which missed. The worst are its only two of transition metals: Ti(NMe2)4 with NH3 is ten million times too slow, for no known reason, and Fe(CO)4 with H2, which changes spin, 20,000 times too fast. Its 20 activation energies are off by 7 kJ/mol (42%), which missed. In that order CCSD(T), which lacks that Ti case, is off by 6%, 16%, elevenfold, eightfold and 21%. Four more cases have no calculated rate. Nearly all the rates are of silanes and germanes, and none is of Mo, W, Ru, Rh or Ir, nor of an exchange between centres, a silylation, an addition to an oxo or a transfer of O."], "members": [{"member": "Mo((CH3)3CN)2(N(CH3)2)2 + SiH4 → MoH(SiH3NC(CH3)3)((CH3)3CN)(N(CH3)2)2", "note": "Its own record has doubts.", "ωB97M-V": -9.9, "PW6B95-D3(BJ)": -7.3, "PBE0-D3(BJ)": -5.9, "r²SCAN-D4": 2.1}, {"member": "Mo((CH3)3CN)2Cl2 + SiH4 → MoH(SiH3NC(CH3)3)((CH3)3CN)Cl2", "note": "Its own record has doubts.", "ωB97M-V": -26.2, "PW6B95-D3(BJ)": -19.4, "PBE0-D3(BJ)": -20.3, "r²SCAN-D4": -13.0}, {"member": "Nb((CH3)3CN)(N(CH3)2)3 + SiH4 → NbH(SiH3NC(CH3)3)(N(CH3)2)3", "note": "Its own record has doubts.", "ωB97M-V": -11.3, "PW6B95-D3(BJ)": -9.7, "PBE0-D3(BJ)": -7.8, "r²SCAN-D4": -4.7}, {"member": "Ta((CH3)3CN)(N(CH3)2)3 + SiH4 → TaH(SiH3NC(CH3)3)(N(CH3)2)3", "note": "Its own record has doubts.", "ωB97M-V": -23.2, "PW6B95-D3(BJ)": -23.4, "PBE0-D3(BJ)": -19.7, "r²SCAN-D4": -18.7}], "agreement": {"margin": 4.0, "all methods": {"on_each_member's_sign": {"agree": 3, "disagree": 0, "too_close_to_tell": 1}, "on_each_pair's_order": {"agree": 4, "disagree": 0, "too_close_to_tell": 2}}, "PW6B95-D3(BJ) against ωB97M-V": {"on_each_member's_sign": {"agree": 4, "disagree": 0}, "on_each_pair's_order": {"agree": 4, "disagree": 0, "too_close_to_tell": 2}, "mean_difference": 2.7, "mean_absolute_difference_as_percent_of_the_mean_size": 15.9, "mean_absolute_difference_in_changes_between_members_as_percent_of_their_mean_size": 36.2}, "PBE0-D3(BJ) against ωB97M-V": {"on_each_member's_sign": {"agree": 4, "disagree": 0}, "on_each_pair's_order": {"agree": 4, "disagree": 0, "too_close_to_tell": 2}, "mean_difference": 4.22, "mean_absolute_difference_as_percent_of_the_mean_size": 23.9, "mean_absolute_difference_in_changes_between_members_as_percent_of_their_mean_size": 12.7}, "r²SCAN-D4 against ωB97M-V": {"on_each_member's_sign": {"agree": 3, "disagree": 0, "too_close_to_tell": 1}, "on_each_pair's_order": {"agree": 4, "disagree": 0, "too_close_to_tell": 2}, "mean_difference": 9.07, "mean_absolute_difference_as_percent_of_the_mean_size": 51.4, "mean_absolute_difference_in_changes_between_members_as_percent_of_their_mean_size": 51.8}}}, {"quantity": "the enthalpy of the fastest path's highest saddle over the free reactants at 298 K, in kJ/mol", "methods_and_checks": ["Single points in def2-TZVPD in PySCF, on ωB97X-D3(BJ) structures (or in a few cases ωB97X-V's) that the learned potential OrbMol-v2 proposed, with harmonic thermal terms. Each is one reaction of free molecules in the gas, which was listed by rule, and the pair may react faster in another way. Against measurements on small molecules, ωB97M-V missed three of our five marks. Its reaction enthalpies are off by 7 kJ/mol on average (8%) in 27 cases with no transition metal, which passed, and by 20 (24%) in 14 with one, which missed. Its 16 rates of abstraction are off threefold on average, which passed. Its 12 other rates are off twentyfold, and their changes between like cases by 106%, which missed. The worst are its only two of transition metals: Ti(NMe2)4 with NH3 is ten million times too slow, for no known reason, and Fe(CO)4 with H2, which changes spin, 20,000 times too fast. Its 20 activation energies are off by 7 kJ/mol (42%), which missed. In that order CCSD(T), which lacks that Ti case, is off by 6%, 16%, elevenfold, eightfold and 21%. Four more cases have no calculated rate. Nearly all the rates are of silanes and germanes, and none is of Mo, W, Ru, Rh or Ir, nor of an exchange between centres, a silylation, an addition to an oxo or a transfer of O."], "members": [{"member": "Mo((CH3)3CN)2(N(CH3)2)2 + SiH4 → MoH(SiH3NC(CH3)3)((CH3)3CN)(N(CH3)2)2", "note": "Its own record has doubts.", "ωB97M-V": 71.6, "PW6B95-D3(BJ)": 58.6, "PBE0-D3(BJ)": 62.1, "r²SCAN-D4": 65.9}, {"member": "Mo((CH3)3CN)2Cl2 + SiH4 → MoH(SiH3NC(CH3)3)((CH3)3CN)Cl2", "note": "Its own record has doubts.", "ωB97M-V": 78.4, "PW6B95-D3(BJ)": 68.1, "PBE0-D3(BJ)": 64.7, "r²SCAN-D4": 67.6}, {"member": "Nb((CH3)3CN)(N(CH3)2)3 + SiH4 → NbH(SiH3NC(CH3)3)(N(CH3)2)3", "note": "Its own record has doubts.", "ωB97M-V": 57.8, "PW6B95-D3(BJ)": 48.7, "PBE0-D3(BJ)": 46.6, "r²SCAN-D4": 46.7}, {"member": "Ta((CH3)3CN)(N(CH3)2)3 + SiH4 → TaH(SiH3NC(CH3)3)(N(CH3)2)3", "note": "Its own record has doubts.", "ωB97M-V": 42.2, "PW6B95-D3(BJ)": 35.2, "PBE0-D3(BJ)": 33.6, "r²SCAN-D4": 35.7}, {"member": "W((CH3)3CN)2(N(CH3)2)2 + SiH4 → WH(SiH3NC(CH3)3)((CH3)3CN)(N(CH3)2)2", "note": "Its own record has doubts.", "ωB97M-V": 72.2, "PW6B95-D3(BJ)": 60.0, "PBE0-D3(BJ)": 61.6, "r²SCAN-D4": 63.3}], "agreement": {"margin": 4.0, "all methods": {"on_each_member's_sign": {"agree": 5, "disagree": 0}, "on_each_pair's_order": {"agree": 7, "disagree": 0, "too_close_to_tell": 3}}, "PW6B95-D3(BJ) against ωB97M-V": {"on_each_member's_sign": {"agree": 5, "disagree": 0}, "on_each_pair's_order": {"agree": 9, "disagree": 0, "too_close_to_tell": 1}, "mean_difference": -10.3, "mean_absolute_difference_as_percent_of_the_mean_size": 16.0, "mean_absolute_difference_in_changes_between_members_as_percent_of_their_mean_size": 17.4}, "PBE0-D3(BJ) against ωB97M-V": {"on_each_member's_sign": {"agree": 5, "disagree": 0}, "on_each_pair's_order": {"agree": 7, "disagree": 0, "too_close_to_tell": 3}, "mean_difference": -10.7, "mean_absolute_difference_as_percent_of_the_mean_size": 16.6, "mean_absolute_difference_in_changes_between_members_as_percent_of_their_mean_size": 13.7}, "r²SCAN-D4 against ωB97M-V": {"on_each_member's_sign": {"agree": 5, "disagree": 0}, "on_each_pair's_order": {"agree": 8, "disagree": 0, "too_close_to_tell": 2}, "mean_difference": -8.6, "mean_absolute_difference_as_percent_of_the_mean_size": 13.3, "mean_absolute_difference_in_changes_between_members_as_percent_of_their_mean_size": 17.4}}}]}